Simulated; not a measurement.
{"formula": "RaMnS2", "space_group": "Cmcm", "property": "effective masses", "method": {"name": "r²SCAN+rVV10 without spin–orbit coupling or phonons, as the bare bands' conductivity masses, averaged over each edge's carriers at 300 K", "program": "The DFT code and BoltzTraP2 26.3.1", "known_error": "We have no test on magnets, whose masses depend strongly on the functional."}, "notes": ["A carrier's mass is the harmonic mean over directions.", "The distance to the next band is the least at one k-point, among the states within 0.1 eV of the edge.", "The moments are held in their order, which a real crystal may have lost at 300 K. Another order, even of nearly the same energy, can halve or double a heavy mass.", "The magnetic cell is 4 times as large as the crystal's primitive cell. That folds the bands, so the next band can be the same one, brought from another wavevector.", "The remaining notes are on the crystal's structure and ground state.", "Nearly all the compounds of Ra from which the hull is built are copies of like elements' compounds, so a missing competing phase is likelier than usual.", "Without a U, the gap in r²SCAN+rVV10 of a compound with moments on an open d shell can be several times too narrow.", "r²SCAN+rVV10 can choose the wrong magnetic order, or give one to a crystal that really has none."], "structure": {"cell": {"a": 4.162, "b": 14.299, "c": 7.044}, "sites": [["Ra", "4c", 0, 0.3728, 0.25], ["Mn", "4c", 0, 0.1086, 0.25], ["S", "4a", 0, 0, 0], ["S", "4c", 0, 0.6942, 0.25]], "relaxed_in": "r²SCAN+rVV10", "starting_structure": "a guess, made by putting other elements into another crystal's structure, with its cell estimated from like compounds, by learned potentials and a fit to DFT's volumes"}, "values": {"electron_mass_mₑ": 0.73, "electron_masses_by_direction_mₑ": {"along a": 0.45, "along b": 0.84, "along c": 1.4}, "electron_density_of_states_mass_mₑ": 0.78, "effective_density_of_conduction_states_at_300_K_per_cm3": 1.7e+19, "distance_to_the_next_conduction_band_of_its_spin_eV": 0.26, "hole_mass_mₑ": 2.6, "hole_masses_by_direction_mₑ": {"along c": 0.97, "along a": 16, "along b": 16}, "hole_density_of_states_mass_mₑ": 5.2, "effective_density_of_valence_states_at_300_K_per_cm3": 3e+20, "distance_to_the_next_valence_band_of_its_spin_eV": 0.0}, "ground_state": {"method": "r²SCAN+rVV10", "program": "dft", "energy_above_hull_meV_per_atom": 0, "magnetic_order": "antiferromagnetic"}, "notes_on_the_results": {"notes": ["The remaining notes are on the crystal's structure and ground state.", "The crystal's relaxation began in space group Pnma with 16 atoms in the primitive cell, and ended within 0.03 Å of the higher symmetry of space group Cmcm."]}, "run_times": {"this_property": ["r²SCAN+rVV10 single point with band energies, 8 runs (32 atoms, 48 k-points, spin-polarised): from 6.8 min (bands at 28 k-points) to 19 min (bands at 255 k-points) on 16 vCPUs (Intel Xeon), summing to 91 min.", "BoltzTraP2, band interpolation and Boltzmann transport (32 atoms, 24 bands, 532 irreducible k-points): 17 s on 4 vCPUs (AMD EPYC).", "Together these used 24 vCPU-hours."]}}